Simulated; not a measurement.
{"formula": "NiGaCr4Se8", "space_group": "F-43m", "property": "a calculation that gave no result", "of": {"calculation": "the electrons' response", "settings": {"functional": "hse06"}}, "method": {"name": "the electrons' response in HSE06, for the crystal as relaxed in r²SCAN", "program": "dft"}, "notes": ["The remaining notes are on the crystal's structure and ground state.", "r²SCAN's large moments can open a gap in a chalcogenide or pnictide of Fe, Co or Ni that is really a metal, as FeSe is, though a real gap may also be over twice as wide.", "r²SCAN can choose the wrong magnetic order, or give one to a crystal that really has none."], "caution": "The crystal's structure or ground state is in some doubt; see the notes after the results.", "structure": {"cell": {"a": 10.452}, "sites": [["Ni", "4a", 0, 0, 0], ["Ga", "4c", 0.25, 0.25, 0.25], ["Cr", "16e", 0.6301, 0.6301, 0.6301], ["Se", "16e", 0.3843, 0.3843, 0.3843], ["Se", "16e", 0.8699, 0.8699, 0.8699]], "relaxed_in": "r²SCAN", "starting_structure": "a guess, made by putting other elements into another crystal's structure, and relaxing or resizing it with learned potentials"}, "ground_state": {"method": "r²SCAN", "program": "dft", "energy_above_hull_meV_per_atom": 1, "magnetic_order": "antiferromagnetic"}, "notes_on_the_results": {"notes": ["It was stopped before it finished.", "The remaining notes are on the crystal's structure and ground state.", "In its magnetic order, a distortion strains the crystal by up to 1.8% and shifts atoms by up to 0.07 Å, which is averaged out in the structure that is given."]}, "run_times": {"this_calculation": ["HSE06 single point (28 atoms, 3×3×3 k-mesh, spin-polarised): 80 s on 16 vCPUs (AMD EPYC).", "HSE06 DFPT permittivity and Born charges with their ground state, unfinished (28 atoms, 3×3×3 k-mesh, spin-polarised): 10 h on 32 vCPUs (Intel Xeon).", "Together these used 320 vCPU-hours."]}}